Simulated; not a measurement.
{"material": "Cmcm SrSn(010) on Fm-3m Na₂S(111)", "family": "metals on semiconductors and insulators", "design": {"substrate": "Na2S", "film": "SrSn", "fit": 1}, "method": "One abrupt interface between two stoichiometric slabs in vacuum, at 0 K, with the film strained to the substrate. Indices are on the axes of each space group's standard setting. Each crystal was relaxed beforehand in r²SCAN+rVV10 in VASP. The learned potential PET-MAD ranked its faces and endings, and with D3 chose the arrangement, and but for magnetic metals and some other magnets set the film's thinning and inner displacements and each slab's far face, which DFT holds as they are. r²SCAN+rVV10 in our DFT code (PAW, 480 eV, dipole correction) relaxed up to 6 Å on each side of the interface, and the same atoms of each slab alone, for up to three pairs of endings. The values are those of the pair with the highest work of separation less the cost of its two cuts, which is the potential's less what the bare slabs gain in DFT. Band edges are those of the unstrained bulk crystals in HSE06, plus any spin–orbit shift from r²SCAN in VASP, lined up by the atoms' potentials in each slab's middle, and followed to the interface along any field there.", "check_against_measurements": {"summary": "The barriers were compared with published measurements on 249 pairs, whatever face was measured and with a pair's two barriers related by its measured gap, and were 0.45 eV off for electrons and 0.53 for holes (root mean square), with the largest misses on wide gaps. Their differences between two substrates under one metal beat predicting none, though for electrons only narrowly without the gaps of over 5 eV, but those between two metals on one substrate didn't: they were 0.44 eV off against 0.38, though 70% of those measured at 0.2 eV or more had the right sign. The works were compared with those of 62 pairs, mostly from liquid drops on ceramics or glass and then raised by 28% (the median by which the solid metals' calculated surface energies exceed their liquids' measured surface tensions), and were 0.76 J/m² too high on average, most of all on nitrides, SiC and diamond, and their differences were worse than predicting none (1.04 against 0.54 J/m²). The dipole is unchecked. Where two metals' barriers were calculated to differ by 0.65 eV or more, the measured difference was typically a third of that, so a ranking of metals is the calculation's, and may not hold in real contacts. The 25 electron barriers that were calculated at 0.6 eV or less, with 1.5 eV or more for holes, were 0.5 eV too low on average. About a fifth of the library was added after this comparison: most of its magnets, ordered alloys and semimetals, every crystal of over 24 atoms, and those with Pr, Nd or a noble gas. Eleven electron barriers with those metals, seven of them Cr's, were then 0.77 eV off, or 0.43 without Cr on BN, which was 2.2 eV too low. Three more were stopped unfinished.", "properties": {"electron barrier": {"bar": "missed, with an error in a change of substrate of 0.63 eV, against a bar of 0.40 and 1.31 for predicting no change", "least_change_taken_as_resolved": "0.65 eV"}, "hole barrier": {"bar": "missed, with an error in a change of substrate of 0.80 eV, against a bar of 0.40 and 1.71 for predicting no change", "least_change_taken_as_resolved": "0.8 eV"}}, "failed": {"a barrier's change between two metals on one substrate": "an error of 0.44 eV, against a bar of 0.40 and 0.38 for predicting no change", "work of separation": "an error in a change of 1.04 J/m², against a bar of 0.45 and 0.54 for predicting no change"}}, "known_limit": "Against measurements of liquid metals on crystals with a gap, this method's works of separation did worse than predicting no change. They are those of ideal, clean faces, and can be many times the measured ones, above all on diamond, SiC and nitrides. Our DFT code often warns that a k-mesh, which is shifted off Γ, lacks the crystal's symmetry. For 107 bulk crystals with that warning, the HSE06 gaps were within 0.1 eV of VASP's. Its effect on the slabs is untested.", "warnings": ["Nothing tests how far the two crystals would react in time, or whether this interface could be grown. Other faces, endings or oxygen contents can give very different values."], "caution": "Some of these results are doubtful; see the notes after them.", "substrate": {"formula": "Na2S", "space_group": "Fm-3m", "lattice_lengths_A": [6.476, 6.476, 6.476], "face": "(111)", "cells_in_the_ending": 1, "outer_planes_before_relaxing": "Na, S at 0.9 Å, Na at 1.9 Å", "on_the_relaxed_bare_face": "each element's outermost atom lies at a depth of 0.0 Å for Na and 0.8 Å for S", "hse06_gap_eV": 3.59, "r2scan_rvv10_gap_without_spin_orbit_coupling_eV": 3.07, "spin_orbit_coupling_included": false, "bare_ionisation_energy_eV": 4.67, "bare_electron_affinity_eV": 1.08}, "film": {"formula": "SrSn", "space_group": "Cmcm", "lattice_lengths_A": [5.071, 12.067, 4.5], "face": "(010)", "cells_in_the_ending": 1, "outer_planes_before_relaxing": "Sr, Sn at 0.7 Å, Sn at 2.6 Å", "on_the_relaxed_bare_face": "each element's outermost atom lies at a depth of 0.0 Å for Sr and 0.5 Å for Sn", "note": "The lattice lengths are the unstrained crystal's, and the bare levels the strained film's.", "bare_work_function_eV": 2.14}, "fit": "3 cells of SrSn(010) on 4 of Na₂S(111), with [001] along [10-1], in 72.6 Å² and 84 atoms; the film is strained by +4.3% and +1.8% in the plane and −1.1% along its normal", "values": {"electron_barrier_eV": 0.09, "hole_barrier_eV": 3.5, "work_of_separation_J_per_m2": 0.38, "shortest_distance_across_A": 3.12, "interface_dipole_eV": 0.97}, "standard_errors": {"electron_barrier_eV": 0.2, "hole_barrier_eV": 0.2, "interface_dipole_eV": 0.2}, "definitions": {"electron_barrier_eV": "The substrate's conduction edge less the Fermi level.", "hole_barrier_eV": "The Fermi level less the substrate's valence edge.", "work_of_separation_J_per_m2": "The energy to part the interface into two relaxed slabs, with the film still strained.", "shortest_distance_across_A": "The shortest distance between an atom of the substrate and one of the film.", "interface_dipole_eV": "How far joining raises the film's levels against the substrate's, from where a common vacuum level puts them.", "standard_errors": "Rough allowances for tied endings, a field in a slab, charge in r²SCAN's bands or a semimetal's gap on the k-mesh. They aren't statistical, and leave out the method's own error."}, "search": ["the learned potential PET-MAD, with D3's dispersion, relaxed 32 placings, and has a work of separation of 0.51 J/m² for this one", "Na₂S ends, before relaxing and in one cell of its face, in Na, S at 0.9 Å, Na at 1.9 Å", "SrSn ends, before relaxing and in one cell of its face, in Sr, Sn at 0.7 Å, Sn at 2.6 Å"], "other_endings": [], "bonding": "shortest distance across 3.12 Å (Sn–Na, the film's atom first); contacts within 1.17 times their covalent radii and 0.7 Å of both atoms' shortest: Sn–Na 4.1 per nm² at 3.12–3.40 Å, Sr–Na 8.3 per nm² at 3.20–3.74 Å, Sr–S 4.1 per nm² at 3.21–3.31 Å", "structure": {"cell_A": [[4.579, 0.0, 0.0], [0.0, 15.863, 0.0], [0.0, 0.0, 43.2]], "symbols": "Na S Na Na S Na Na S Na Na S Na Na S Na Na S Na Na S Na Na S Na Na S Na Na S Na Na S Na Na S Na Na S Na Na S Na Na S Na Na S Na Na S Na Na S Na Na S Na Na S Na Sr Sn Sn Sr Sr Sn Sn Sr Sr Sn Sn Sr Sr Sn Sn Sr Sr Sn Sn Sr Sr Sn Sn Sr", "substrate_atoms": 60, "positions_from_the_learned_potential_A": [[2.29, 1.32, 7.56], [0.01, 2.65, 8.41], [2.3, 3.97, 9.39], [4.57, 2.64, 11.24], [2.29, 3.97, 12.17], [2.29, 1.32, 13.11], [2.29, 3.97, 14.98], [2.29, 1.32, 15.91], [4.58, 2.64, 16.85], [2.29, 1.32, 18.72], [4.57, 2.61, 19.55], [2.28, 3.98, 20.35], [4.57, 2.67, 22.18], [0.17, 0.21, 23.55], [2.54, 1.65, 24.14], [0.01, 5.29, 7.56], [2.3, 6.61, 8.41], [0.01, 7.94, 9.39], [2.28, 6.61, 11.24], [0.0, 7.93, 12.17], [0.0, 5.29, 13.11], [0.0, 7.93, 14.98], [4.58, 5.29, 15.91], [2.29, 6.61, 16.85], [4.58, 5.29, 18.72], [2.32, 6.66, 19.65], [0.05, 7.91, 20.62], [2.35, 6.56, 22.41], [2.18, 3.97, 23.02], [4.41, 4.86, 24.12], [2.29, 9.25, 7.56], [0.01, 10.58, 8.41], [2.3, 11.9, 9.39], [4.57, 10.57, 11.24], [2.29, 11.9, 12.17], [2.29, 9.25, 13.11], [2.29, 11.9, 14.98], [2.29, 9.25, 15.91], [4.58, 10.58, 16.85], [2.29, 9.25, 18.72], [4.55, 10.58, 19.8], [2.24, 11.89, 20.69], [4.52, 10.54, 22.6], [0.17, 7.72, 23.64], [2.49, 9.12, 24.38], [0.01, 13.22, 7.56], [2.3, 14.54, 8.41], [0.01, 0.01, 9.39], [2.28, 14.54, 11.24], [0.0, 15.86, 12.17], [0.0, 13.22, 13.11], [0.0, 15.86, 14.98], [4.58, 13.22, 15.91], [2.29, 14.54, 16.85], [4.58, 13.22, 18.72], [2.3, 14.52, 19.77], [0.02, 0.01, 20.57], [2.24, 14.62, 22.53], [2.04, 11.91, 23.7], [4.24, 13.53, 24.4], [3.16, 14.31, 35.64], [0.87, 11.66, 35.18], [3.16, 1.09, 33.23], [0.87, 14.31, 32.54], [3.12, 1.13, 29.76], [0.86, 14.3, 29.2], [3.14, 14.27, 27.33], [1.08, 11.62, 26.64], [3.16, 9.02, 35.64], [0.87, 6.38, 35.18], [3.16, 11.66, 33.23], [0.87, 9.02, 32.54], [3.19, 11.69, 29.85], [0.88, 9.02, 29.25], [3.17, 9.09, 27.41], [0.86, 6.68, 26.55], [3.16, 3.74, 35.64], [0.87, 1.09, 35.18], [3.16, 6.37, 33.23], [0.87, 3.73, 32.54], [3.16, 6.32, 29.75], [0.86, 3.73, 29.04], [3.14, 3.75, 27.1], [0.65, 0.9, 26.59]], "relaxed_positions_A": [[2.29, 1.32, 7.56], [0.01, 2.65, 8.41], [2.3, 3.97, 9.39], [4.57, 2.64, 11.24], [2.29, 3.97, 12.17], [2.29, 1.32, 13.11], [2.29, 3.97, 14.98], [2.29, 1.32, 15.91], [4.58, 2.64, 16.85], [2.29, 1.32, 18.72], [4.57, 2.61, 19.51], [2.28, 3.98, 20.34], [4.57, 2.66, 22.19], [0.16, 0.22, 23.52], [2.54, 1.66, 24.18], [0.01, 5.29, 7.56], [2.3, 6.61, 8.41], [0.01, 7.94, 9.39], [2.28, 6.61, 11.24], [0.0, 7.93, 12.17], [0.0, 5.29, 13.11], [0.0, 7.93, 14.98], [4.58, 5.29, 15.91], [2.29, 6.61, 16.85], [4.58, 5.29, 18.72], [2.32, 6.65, 19.62], [0.05, 7.91, 20.66], [2.36, 6.55, 22.44], [2.2, 3.96, 22.98], [4.42, 4.84, 24.15], [2.29, 9.25, 7.56], [0.01, 10.58, 8.41], [2.3, 11.9, 9.39], [4.57, 10.57, 11.24], [2.29, 11.9, 12.17], [2.29, 9.25, 13.11], [2.29, 11.9, 14.98], [2.29, 9.25, 15.91], [4.58, 10.58, 16.85], [2.29, 9.25, 18.72], [4.55, 10.58, 19.75], [2.24, 11.89, 20.73], [4.51, 10.53, 22.64], [0.16, 7.73, 23.58], [2.48, 9.11, 24.42], [0.01, 13.22, 7.56], [2.3, 14.54, 8.41], [0.01, 0.01, 9.39], [2.28, 14.54, 11.24], [0.0, 15.86, 12.17], [0.0, 13.22, 13.11], [0.0, 15.86, 14.98], [4.58, 13.22, 15.91], [2.29, 14.54, 16.85], [4.58, 13.22, 18.72], [2.3, 14.53, 19.73], [0.01, 0.0, 20.61], [2.25, 14.63, 22.57], [2.06, 11.91, 23.66], [4.24, 13.54, 24.44], [3.16, 14.32, 35.73], [0.87, 11.67, 35.27], [3.16, 1.1, 33.32], [0.87, 14.31, 32.63], [3.11, 1.14, 29.86], [0.86, 14.3, 29.27], [3.14, 14.27, 27.37], [1.08, 11.62, 26.7], [3.16, 9.03, 35.73], [0.87, 6.39, 35.27], [3.16, 11.67, 33.32], [0.87, 9.03, 32.63], [3.19, 11.69, 29.94], [0.89, 9.03, 29.32], [3.19, 9.09, 27.45], [0.87, 6.65, 26.64], [3.16, 3.75, 35.73], [0.87, 1.1, 35.27], [3.16, 6.38, 33.32], [0.87, 3.74, 32.63], [3.16, 6.32, 29.86], [0.85, 3.73, 29.07], [3.14, 3.76, 27.11], [0.66, 0.92, 26.67]], "largest_force_eV_per_A": 0.013}, "notes_on_the_results": {"warnings": ["The Fermi level has reached r²SCAN's own conduction band, whose carriers hold it back, so the barriers are less sure. The edges are read just behind the relaxed atoms."]}, "run_times": ["structure search with the learned potential PET-MAD and D3 (84 atoms): 77 s on 16 vCPUs (AMD EPYC).", "r²SCAN+rVV10 potentials and edges of a bulk crystal in our DFT code (3 atoms): 4 s on 16 vCPUs (AMD EPYC).", "HSE06 band edges of a bulk crystal in our DFT code (3 atoms): 6 s on 16 vCPUs (AMD EPYC).", "r²SCAN+rVV10 relaxation of a slab in our DFT code, 3 runs (24 to 84 atoms): 62 to 301 s each on 16 vCPUs (Intel Xeon).", "r²SCAN+rVV10 single point of a slab in our DFT code, 2 runs (60 to 84 atoms): 79 to 163 s each on 16 vCPUs (Intel Xeon).", "r²SCAN+rVV10 single point of a slab in our DFT code (24 atoms): 80 s on 16 vCPUs (Intel Xeon)."]}